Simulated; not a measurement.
{"formula": "Cu2CrSe4", "space_group": "I-42m", "property": "effective masses", "method": {"name": "r²SCAN+rVV10 without spin–orbit coupling or phonons, as the bare bands' conductivity masses, averaged over each edge's carriers at 300 K", "program": "The DFT code and BoltzTraP2 26.3.1", "known_error": "We have no test on the edges of a gap that may lie between d levels, whose masses depend strongly on the functional."}, "notes": ["A carrier's mass is the harmonic mean over directions.", "The distance to the next band is the least at one k-point, among the states within 0.1 eV of the edge.", "A density-of-states mass gives the effective density of states at 300 K, and can lie under the conductivity mass where a band isn't parabolic.", "Coordinates of k are in the reciprocal axes of the conventional cell.", "The remaining notes are on the crystal's structure and ground state.", "r²SCAN+rVV10 puts Cu's and Ag's filled d levels too high, so such a compound's gap is typically 0.6 to 1.1 eV too narrow, and can close."], "caution": "Some of these results are doubtful; see the notes after them.", "structure": {"cell": {"a": 5.379, "c": 10.548}, "sites": [["Cu", "4c", 0, 0.5, 0], ["Cr", "2a", 0, 0, 0], ["Se", "8i", 0.2344, 0.2344, 0.132]], "relaxed_in": "r²SCAN+rVV10", "starting_structure": "a guess, made by putting other elements into another crystal's structure, and relaxing or resizing it with learned potentials"}, "values": {"electron_mass_mₑ": 1.8, "electron_masses_by_direction_mₑ": {"in the ab plane": 1.7, "along c": 1.8}, "electron_density_of_states_mass_mₑ": 1.6, "effective_density_of_conduction_states_at_300_K_per_cm3": 4.9e+19, "conduction_bottom_at": "zone-boundary point k = (0, 0, 1)", "distance_to_the_next_conduction_band_eV": 0.04, "hole_mass_mₑ": 0.79, "hole_masses_by_direction_mₑ": {"in the ab plane": 0.53, "along c": 45}, "hole_density_of_states_mass_mₑ": 2.6, "effective_density_of_valence_states_at_300_K_per_cm3": 1e+20, "valence_top_at": "zone-boundary point k = (0.5, 0.5, 0)", "distance_to_the_next_valence_band_eV": 0.06}, "ground_state": {"method": "r²SCAN+rVV10", "program": "dft", "energy_above_hull_meV_per_atom": 144, "magnetic_order": "none"}, "notes_on_the_results": {"notes": ["The gap of these bands, 0.22 eV, is well under HSE06's with spin–orbit coupling, 0.86, but HSE06 can overstate the gaps of such compounds, so either may be the nearer."]}, "run_times": {"this_property": ["r²SCAN+rVV10 single point with band energies, 2 runs (7 atoms, 147 k-points): 12 s (bands at 38 k-points) and 16 s (bands at 46 k-points) on 4 vCPUs (AMD EPYC).", "r²SCAN+rVV10 single point with band energies, 4 runs (7 atoms, 147 k-points): from 12 s (bands at 181 k-points) to 24 s (bands at 320 k-points) on 16 vCPUs (AMD EPYC), summing to 71 s.", "BoltzTraP2, band interpolation and Boltzmann transport (7 atoms, 5 bands, 451 irreducible k-points): 23 s on 4 vCPUs (AMD EPYC).", "Together these used 22 vCPU-minutes."]}}